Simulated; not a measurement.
{"material": "R-3m PdCoO₂(0001) on P4₂/m La₂Pd₂O₅(110)", "family": "metals on semiconductors and insulators", "design": {"substrate": "La2Pd2O5", "film": "PdCoO2", "fit": 1}, "method": "One abrupt interface between two stoichiometric slabs in vacuum, at 0 K, with the film strained to the substrate. Indices are on the axes of each space group's standard setting. Each crystal was relaxed beforehand in r²SCAN+rVV10 in VASP. The learned potential PET-MAD ranked its faces and endings, and with D3 chose the arrangement, and but for magnetic metals and some other magnets set the film's thinning and inner displacements and each slab's far face, which DFT holds as they are. r²SCAN+rVV10 in our DFT code (PAW, 480 eV, dipole correction) relaxed up to 6 Å on each side of the interface, and the same atoms of each slab alone, for up to three pairs of endings. The values are those of the pair with the highest work of separation less the cost of its two cuts, which is the potential's less what the bare slabs gain in DFT. Band edges are those of the unstrained bulk crystals in HSE06, plus any spin–orbit shift from r²SCAN in VASP, lined up by the atoms' potentials in each slab's middle, and followed to the interface along any field there.", "check_against_measurements": {"summary": "The barriers were compared with published measurements on 249 pairs, whatever face was measured and with a pair's two barriers related by its measured gap, and were 0.45 eV off for electrons and 0.53 for holes (root mean square), with the largest misses on wide gaps. Their differences between two substrates under one metal beat predicting none, though for electrons only narrowly without the gaps of over 5 eV, but those between two metals on one substrate didn't: they were 0.44 eV off against 0.38, though 70% of those measured at 0.2 eV or more had the right sign. The works were compared with those of 62 pairs, mostly from liquid drops on ceramics or glass and then raised by 28% (the median by which the solid metals' calculated surface energies exceed their liquids' measured surface tensions), and were 0.76 J/m² too high on average, most of all on nitrides, SiC and diamond, and their differences were worse than predicting none (1.04 against 0.54 J/m²). The dipole is unchecked. Where two metals' barriers were calculated to differ by 0.65 eV or more, the measured difference was typically a third of that, so a ranking of metals is the calculation's, and may not hold in real contacts. The 25 electron barriers that were calculated at 0.6 eV or less, with 1.5 eV or more for holes, were 0.5 eV too low on average. About a fifth of the library was added after this comparison: most of its magnets, ordered alloys and semimetals, every crystal of over 24 atoms, and those with Pr, Nd or a noble gas. Eleven electron barriers with those metals, seven of them Cr's, were then 0.77 eV off, or 0.43 without Cr on BN, which was 2.2 eV too low. Three more were stopped unfinished.", "properties": {"electron barrier": {"bar": "missed, with an error in a change of substrate of 0.63 eV, against a bar of 0.40 and 1.31 for predicting no change", "least_change_taken_as_resolved": "0.65 eV"}, "hole barrier": {"bar": "missed, with an error in a change of substrate of 0.80 eV, against a bar of 0.40 and 1.71 for predicting no change", "least_change_taken_as_resolved": "0.8 eV"}}, "failed": {"a barrier's change between two metals on one substrate": "an error of 0.44 eV, against a bar of 0.40 and 0.38 for predicting no change", "work of separation": "an error in a change of 1.04 J/m², against a bar of 0.45 and 0.54 for predicting no change"}}, "known_limit": "Against measurements of liquid metals on crystals with a gap, this method's works of separation did worse than predicting no change. They are those of ideal, clean faces, and can be many times the measured ones, above all on diamond, SiC and nitrides.", "warnings": ["Nothing tests how far the two crystals would react in time, or whether this interface could be grown. Other faces, endings or oxygen contents can give very different values."], "caution": "Some of these results are doubtful; see the notes after them.", "substrate": {"formula": "La2Pd2O5", "space_group": "P4_2/m", "lattice_lengths_A": [6.678, 6.678, 5.611], "face": "(110)", "cells_in_the_ending": 1, "outer_planes_before_relaxing": "La, O₂ at 1.1 Å, Pd at 1.6 Å, LaO₂ at 2.1 Å", "on_the_relaxed_bare_face": "each element's outermost atom lies at a depth of 0.0 Å for La, 0.6 Å for O and 1.1 Å for Pd", "hse06_gap_eV": 2.86, "r2scan_rvv10_gap_without_spin_orbit_coupling_eV": 1.48, "spin_orbit_coupling_included": true, "bare_ionisation_energy_eV": 2.99, "bare_electron_affinity_eV": 0.13}, "film": {"formula": "PdCoO2", "space_group": "R-3m", "lattice_lengths_A": [2.817, 2.817, 17.74], "face": "(0001)", "cells_in_the_ending": 1, "outer_planes_before_relaxing": "Pd, O at 2.0 Å, Co at 3.0 Å", "on_the_relaxed_bare_face": "each element's outermost atom lies at a depth of 0.0 Å for Pd, 2.1 Å for O and 3.0 Å for Co", "note": "The lattice lengths are the unstrained crystal's, and the bare levels the strained film's.", "bare_work_function_eV": 4.63}, "fit": "8 cells of PdCoO₂(0001) on 1 of La₂Pd₂O₅(110), with [1-210] along [001], in 53.0 Å² and 154 atoms; the film is strained by −0.4% and −3.2% in the plane and +1.0% along its normal", "values": {"electron_barrier_eV": 1.04, "hole_barrier_eV": 1.82, "work_of_separation_J_per_m2": 2.34, "shortest_distance_across_A": 2.0, "interface_dipole_eV": 3.47}, "standard_errors": {"work_of_separation_J_per_m2": 0.03, "electron_barrier_eV": 0.02, "hole_barrier_eV": 0.02, "interface_dipole_eV": 0.91}, "definitions": {"electron_barrier_eV": "The substrate's conduction edge less the Fermi level.", "hole_barrier_eV": "The Fermi level less the substrate's valence edge.", "work_of_separation_J_per_m2": "The energy to part the interface into two relaxed slabs, with the film still strained.", "shortest_distance_across_A": "The shortest distance between an atom of the substrate and one of the film.", "interface_dipole_eV": "How far joining raises the film's levels against the substrate's, from where a common vacuum level puts them.", "standard_errors": "Rough allowances for tied endings, a field in a slab, charge in r²SCAN's bands or a semimetal's gap on the k-mesh. They aren't statistical, and leave out the method's own error."}, "search": ["the learned potential PET-MAD, with D3's dispersion, relaxed 64 placings of 4 pairs of endings, and has a work of separation of 2.19 J/m² for this one", "La₂Pd₂O₅ ends, before relaxing and in one cell of its face, in La, O₂ at 1.1 Å, Pd at 1.6 Å, LaO₂ at 2.1 Å", "PdCoO₂ ends, before relaxing and in one cell of its face, in Pd, O at 2.0 Å, Co at 3.0 Å"], "other_endings": ["in the same DFT with La₂Pd₂O₅ ending in LaO₂, Pd at 0.5 Å, LaO₂ at 1.0 Å, Pd at 1.4 Å, which ranks 0.06 J/m² behind: electron barrier 1.00 eV, hole barrier 1.86 eV, dipole +1.65 eV and work of separation 2.28 J/m², with a bare ionisation energy of 4.85 eV for La₂Pd₂O₅ and Pd–O nearest across (its joined cell's furthest atom, of La, moved 0.40 Å)", "in the same DFT with La₂Pd₂O₅ ending in LaO₂, Pd at 0.5 Å, LaO₂ at 1.0 Å, Pd at 1.4 Å and PdCoO₂ ending in O, Co at 1.0 Å, O at 1.9 Å, which ranks 0.53 J/m² behind: electron barrier 2.06 eV, hole barrier 0.80 eV, dipole +3.85 eV and work of separation 1.84 J/m², with a bare ionisation energy of 4.85 eV for La₂Pd₂O₅, a bare work function of 7.90 eV for PdCoO₂ and O–Pd nearest across (its joined cell's furthest atom, of La, moved 0.59 Å; less sure, for a field in a slab)", "another pair of endings ties with the first, in this ranking or in the potential's alone, so its values could have come first"], "bonding": "shortest distance across 2.00 Å (Pd–O, the film's atom first); contacts within 1.17 times their covalent radii and 0.7 Å of both atoms' shortest: Pd–O 3.8 per nm² at 2.00 Å, Pd–Pd 1.9 per nm² at 2.59 Å, Pd–La 9.4 per nm² at 2.71–3.40 Å", "structure": {"cell_A": [[5.611, 0.0, 0.0], [0.0, 9.444, 0.0], [0.0, 0.0, 50.4]], "symbols": "La O O Pd O O La Pd O O Pd La O O Pd La O O O O La Pd O O La Pd O O Pd La O O Pd La O O O O La Pd O O La Pd O O Pd La O O Pd La O O O O La Pd O O La Pd O O Pd La O O Pd La O O O O La Pd O O La Pd O O Pd La O O Pd O O La O Co O Pd O Co O Pd O Co O Pd O Co O Pd O Co O Pd O Co O Pd O Co O Pd O Co O Pd O Co O Pd O Co O Pd O Co O Pd O Co O Pd O Co O Pd O Co O Pd O Co O Pd O Co O Pd", "substrate_atoms": 90, "positions_from_the_learned_potential_A": [[5.61, 5.4, 7.65], [1.38, 3.66, 8.26], [4.24, 3.66, 8.26], [2.81, 5.02, 8.75], [4.23, 6.42, 9.15], [1.39, 6.42, 9.16], [2.8, 1.71, 9.49], [0.0, 3.33, 9.74], [4.15, 0.07, 10.17], [1.46, 0.06, 10.17], [5.61, 6.05, 10.63], [2.81, 7.79, 10.8], [1.37, 2.89, 11.15], [4.24, 2.89, 11.15], [2.8, 4.3, 11.52], [0.0, 0.68, 11.81], [4.18, 5.71, 12.02], [1.43, 5.71, 12.02], [1.45, 8.47, 13.01], [4.16, 8.47, 13.01], [5.61, 3.95, 13.14], [2.81, 0.45, 13.52], [4.25, 1.86, 13.9], [1.36, 1.86, 13.9], [2.81, 6.47, 14.13], [0.0, 8.09, 14.41], [4.21, 4.72, 14.87], [1.4, 4.72, 14.87], [0.0, 1.35, 15.32], [2.81, 2.97, 15.61], [1.36, 7.58, 15.83], [4.25, 7.58, 15.83], [2.81, 8.99, 16.21], [0.0, 5.46, 16.61], [4.17, 0.97, 16.73], [1.45, 0.97, 16.73], [1.45, 3.76, 17.72], [4.17, 3.76, 17.72], [0.0, 8.7, 17.84], [2.81, 5.18, 18.24], [4.25, 6.58, 18.62], [1.36, 6.58, 18.62], [2.81, 1.75, 18.85], [0.0, 3.37, 19.13], [4.21, 0.0, 19.59], [1.4, 0.0, 19.59], [0.0, 6.07, 20.04], [2.81, 7.7, 20.33], [1.36, 2.86, 20.55], [4.25, 2.86, 20.55], [2.81, 4.27, 20.94], [0.0, 0.74, 21.34], [4.17, 5.69, 21.45], [1.45, 5.69, 21.45], [1.45, 8.48, 22.45], [4.17, 8.48, 22.45], [0.0, 3.98, 22.56], [2.81, 0.45, 22.96], [4.25, 1.86, 23.34], [1.36, 1.86, 23.34], [2.81, 6.47, 23.57], [0.0, 8.09, 23.86], [4.21, 4.72, 24.31], [1.4, 4.72, 24.31], [0.0, 1.35, 24.76], [2.81, 2.97, 25.05], [1.36, 7.58, 25.28], [4.25, 7.58, 25.28], [2.81, 8.99, 25.66], [5.61, 5.46, 26.06], [4.18, 0.96, 26.16], [1.44, 0.96, 26.16], [1.45, 3.76, 27.16], [4.17, 3.77, 27.16], [5.61, 8.68, 27.31], [2.8, 5.17, 27.69], [4.25, 6.56, 28.1], [1.36, 6.55, 28.1], [2.8, 1.74, 28.25], [5.61, 3.42, 28.58], [4.2, 9.43, 29.04], [1.41, 9.43, 29.04], [5.61, 6.06, 29.54], [2.8, 7.65, 29.84], [1.41, 2.9, 29.94], [4.2, 2.91, 29.94], [2.8, 4.3, 30.42], [4.14, 5.78, 30.88], [1.46, 5.77, 30.88], [5.61, 1.02, 30.58], [5.61, 5.35, 42.75], [4.21, 6.13, 41.86], [2.81, 6.9, 40.86], [2.8, 6.91, 38.89], [2.8, 6.9, 36.89], [5.61, 5.33, 35.89], [4.21, 6.12, 34.89], [4.21, 6.06, 32.86], [4.21, 7.71, 42.75], [2.8, 8.49, 41.86], [1.4, 9.26, 40.86], [1.4, 9.27, 38.89], [1.4, 9.26, 36.92], [4.2, 7.69, 35.91], [2.8, 8.47, 34.97], [2.81, 8.47, 32.74], [2.8, 5.35, 42.75], [1.4, 6.13, 41.86], [0.0, 6.9, 40.86], [5.61, 6.91, 38.89], [5.61, 6.9, 36.89], [2.8, 5.34, 35.89], [1.4, 6.12, 34.89], [1.4, 6.06, 32.86], [1.4, 7.71, 42.75], [5.61, 8.49, 41.86], [4.21, 9.26, 40.86], [4.21, 9.27, 38.89], [4.21, 9.26, 36.92], [1.4, 7.69, 35.91], [5.61, 8.48, 34.97], [0.01, 8.41, 32.82], [5.61, 0.63, 42.75], [4.21, 1.41, 41.86], [2.81, 2.18, 40.86], [2.8, 2.19, 38.89], [2.8, 2.21, 36.92], [5.61, 0.6, 35.95], [4.21, 1.37, 35.01], [4.15, 1.38, 32.93], [4.21, 2.99, 42.75], [2.8, 3.77, 41.86], [1.4, 4.54, 40.86], [1.4, 4.55, 38.89], [1.4, 4.57, 36.89], [4.21, 2.97, 35.93], [2.8, 3.72, 34.96], [2.81, 3.75, 32.92], [2.8, 0.63, 42.75], [1.4, 1.41, 41.86], [0.0, 2.18, 40.86], [5.61, 2.19, 38.89], [5.61, 2.2, 36.92], [2.8, 0.6, 35.96], [1.4, 1.37, 35.01], [1.47, 1.39, 32.93], [1.4, 2.99, 42.75], [5.61, 3.77, 41.86], [4.21, 4.54, 40.86], [4.21, 4.55, 38.89], [4.21, 4.58, 36.89], [1.4, 2.97, 35.93], [5.61, 3.72, 34.95], [0.0, 3.72, 32.88]], "relaxed_positions_A": [[5.61, 5.4, 7.65], [1.38, 3.66, 8.26], [4.24, 3.66, 8.26], [2.81, 5.02, 8.75], [4.23, 6.42, 9.15], [1.39, 6.42, 9.16], [2.8, 1.71, 9.49], [0.0, 3.33, 9.74], [4.15, 0.07, 10.17], [1.46, 0.06, 10.17], [5.61, 6.05, 10.63], [2.81, 7.79, 10.8], [1.37, 2.89, 11.15], [4.24, 2.89, 11.15], [2.8, 4.3, 11.52], [0.0, 0.68, 11.81], [4.18, 5.71, 12.02], [1.43, 5.71, 12.02], [1.45, 8.47, 13.01], [4.16, 8.47, 13.01], [5.61, 3.95, 13.14], [2.81, 0.45, 13.52], [4.25, 1.86, 13.9], [1.36, 1.86, 13.9], [2.81, 6.47, 14.13], [0.0, 8.09, 14.41], [4.21, 4.72, 14.87], [1.4, 4.72, 14.87], [0.0, 1.35, 15.32], [2.81, 2.97, 15.61], [1.36, 7.58, 15.83], [4.25, 7.58, 15.83], [2.81, 8.99, 16.21], [0.0, 5.46, 16.61], [4.17, 0.97, 16.73], [1.45, 0.97, 16.73], [1.45, 3.76, 17.72], [4.17, 3.76, 17.72], [0.0, 8.7, 17.84], [2.81, 5.18, 18.24], [4.25, 6.58, 18.62], [1.36, 6.58, 18.62], [2.81, 1.75, 18.85], [0.0, 3.37, 19.13], [4.21, 0.0, 19.59], [1.4, 0.0, 19.59], [0.0, 6.07, 20.04], [2.81, 7.7, 20.33], [1.36, 2.86, 20.55], [4.25, 2.86, 20.55], [2.81, 4.27, 20.94], [0.0, 0.74, 21.34], [4.17, 5.69, 21.45], [1.45, 5.69, 21.45], [1.45, 8.48, 22.45], [4.17, 8.48, 22.45], [0.0, 3.98, 22.56], [2.81, 0.45, 22.96], [4.25, 1.86, 23.34], [1.36, 1.86, 23.34], [2.81, 6.47, 23.57], [0.0, 8.09, 23.86], [4.21, 4.72, 24.31], [1.4, 4.72, 24.31], [0.0, 1.35, 24.76], [2.81, 2.97, 25.05], [1.36, 7.58, 25.28], [4.25, 7.58, 25.28], [2.81, 8.99, 25.66], [5.61, 5.48, 26.05], [4.17, 0.96, 26.17], [1.44, 0.96, 26.17], [1.45, 3.8, 27.15], [4.16, 3.8, 27.15], [5.61, 8.69, 27.34], [2.81, 5.2, 27.71], [4.24, 6.6, 28.12], [1.37, 6.6, 28.12], [2.81, 1.75, 28.24], [5.61, 3.45, 28.55], [4.21, 9.47, 29.07], [1.4, 9.47, 29.07], [5.61, 6.09, 29.55], [2.81, 7.69, 29.87], [1.41, 2.92, 29.9], [4.2, 2.92, 29.9], [2.81, 4.31, 30.4], [4.13, 5.77, 30.87], [1.48, 5.77, 30.87], [5.61, 1.1, 30.62], [5.61, 5.3, 42.77], [4.21, 6.08, 41.88], [2.81, 6.85, 40.88], [2.81, 6.86, 38.91], [2.8, 6.85, 36.9], [5.61, 5.28, 35.89], [4.21, 6.06, 34.89], [4.23, 5.98, 32.86], [4.21, 7.66, 42.77], [2.81, 8.44, 41.88], [1.41, 9.21, 40.88], [1.4, 9.22, 38.91], [1.4, 9.21, 36.93], [4.21, 7.64, 35.92], [2.8, 8.43, 34.97], [2.81, 8.35, 32.73], [2.81, 5.3, 42.77], [1.41, 6.08, 41.88], [0.0, 6.85, 40.88], [5.61, 6.86, 38.91], [5.61, 6.85, 36.9], [2.8, 5.28, 35.89], [1.4, 6.06, 34.89], [1.38, 5.98, 32.86], [1.4, 7.66, 42.77], [5.61, 8.44, 41.88], [4.21, 9.21, 40.88], [4.21, 9.22, 38.91], [4.21, 9.21, 36.93], [1.4, 7.64, 35.92], [5.61, 8.44, 34.96], [-0.0, 8.34, 32.76], [5.61, 0.58, 42.77], [4.21, 1.36, 41.88], [2.81, 2.13, 40.88], [2.81, 2.14, 38.91], [2.8, 2.16, 36.93], [5.61, 0.55, 35.96], [4.21, 1.32, 35.01], [4.16, 1.26, 32.9], [4.21, 2.94, 42.77], [2.81, 3.72, 41.88], [1.41, 4.49, 40.88], [1.4, 4.5, 38.91], [1.4, 4.52, 36.89], [4.21, 2.91, 35.94], [2.8, 3.66, 34.94], [2.8, 3.66, 32.91], [2.81, 0.58, 42.77], [1.41, 1.36, 41.88], [0.0, 2.13, 40.88], [5.61, 2.14, 38.91], [5.61, 2.15, 36.93], [2.8, 0.55, 35.97], [1.4, 1.32, 35.01], [1.45, 1.26, 32.9], [1.4, 2.94, 42.77], [5.61, 3.72, 41.88], [4.21, 4.49, 40.88], [4.21, 4.5, 38.91], [4.21, 4.52, 36.89], [1.4, 2.91, 35.94], [5.61, 3.67, 34.94], [-0.0, 3.62, 32.89]], "largest_force_eV_per_A": 0.024}, "notes_on_the_results": {"warnings": ["The joined cell has rearranged, moving an atom of La in La₂Pd₂O₅ by 3.2 Å, and another search could end elsewhere."]}, "run_times": ["structure search with the learned potential PET-MAD and D3 (154 atoms): 459 s on 16 vCPUs (Intel Xeon).", "r²SCAN+rVV10 potentials and edges of a bulk crystal in our DFT code (18 atoms): 8 s on 16 vCPUs (AMD EPYC).", "HSE06 band edges of a bulk crystal in our DFT code (18 atoms): 20 s on 16 vCPUs (Intel Xeon).", "r²SCAN+rVV10 relaxation of a slab in our DFT code, 7 runs (64 to 154 atoms): 40 to 987 s each on 16 vCPUs (AMD EPYC, Intel Xeon).", "r²SCAN+rVV10 single point of a slab in our DFT code, 7 runs (64 to 154 atoms): 57 to 606 s each on 16 vCPUs (AMD EPYC, Intel Xeon)."]}